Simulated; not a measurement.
{"formula": "La2ScRhO6", "space_group": "P2_1/c", "property": "orbital make-up of the electronic states", "method": {"name": "r²SCAN, with Löwdin's projections of the states", "program": "our DFT code", "known_error": "In our tests on 61 crystals, our DFT code and VASP agreed within 0.05 eV on a centre and 1 point on a share nine times in ten, but another choice of orbitals often changes a share by 10 to 60% of itself, and typically moves a centre by 0.1 eV, or by 0.3 for an early metal's d and 0.7 for a metal's p."}, "notes": ["Our DFT code projects the states on free atoms' orbitals, made orthogonal by Löwdin's method, and our own script averages over energy, so counts and shares are approximate.", "A shell's centre is the mean energy of the middle 80% of its filled states, over all its element's atoms, and its marks are the means around their 10% and 90% points. Its count includes its share of the bonds, so a formally empty shell has one too.", "What a shell has below the lowest energy that is counted, as in the 2s bands of N, O and F, is left out, so its count can be short.", "Energies are from the valence-band top, and states are counted down to −12 eV. A shell may have gaps between its marks, so its centre is a mean and needn't be a level. Weight in a distant band can pull a mark far out, and the centre too.", "The shares of the highest filled and the lowest empty state are means over any states that are degenerate with them. Those within 0.3 eV can differ, since a flatter band nearby can outweigh that state.", "The rest of the states lies in shells that aren't named, such as most elements' outer s, or in no orbital, as between the atoms. Most metals' empty p shells aren't projected on, so their neighbours' counts and shares take in part of that weight.", "The d shells of La and Sc are wide enough to take in part of the neighbours' states, so their weight in the filled states can be too high.", "The f shell of La is empty in the free atom, so its count is mixed in from other states, and its weight in the filled states depends much on the projection.", "r²SCAN puts the empty f levels of La too low, so their share of the lowest empty states can be too high.", "The remaining notes are on the crystal's structure and ground state.", "In our tests on compounds of Rh, Ir, Pd, Pt or Au with oxygen or a halogen, the gap in r²SCAN was typically 30 to 50% narrower than HSE06's, which may itself be too wide."], "values": {"filled_shells": {"La 5d": {"electrons_per_atom": 1.1, "centre_eV": -3.87, "lower_mark_eV": -5.3, "upper_mark_eV": -1.8}, "La 4f": {"electrons_per_atom": 0.2, "centre_eV": -2.81, "lower_mark_eV": -4.7, "upper_mark_eV": -0.7}, "Sc 3d": {"electrons_per_atom": 1.2, "centre_eV": -3.9, "lower_mark_eV": -5.4, "upper_mark_eV": -1.6}, "Rh 4d": {"electrons_per_atom": 7.3, "centre_eV": -2.32, "lower_mark_eV": -5.4, "upper_mark_eV": -0.2}, "O 2p": {"electrons_per_atom": 4.8, "centre_eV": -3.45, "lower_mark_eV": -5.3, "upper_mark_eV": -1.6}}, "shares_within_0.3_eV_of_the_valence_band_top_percent": {"Rh 4d": 61, "O 2p": 33, "La 5d": 2, "La 4f": 1, "Sc 3d": 1, "the rest": 2}, "shares_within_0.3_eV_of_the_conduction_band_bottom_percent": {"Rh 4d": 51, "O 2p": 19, "Sc 3d": 17, "La 4f": 3, "La 5d": 2, "the rest": 8}, "shares_of_the_highest_filled_state_percent": {"Rh 4d": 58, "O 2p": 37, "Sc 3d": 1, "La 4f": 1, "La 5d": 1, "the rest": 1}, "shares_of_the_lowest_empty_state_percent": {"Rh 4d": 51, "Sc 3d": 21, "O 2p": 15, "La 5d": 3, "La 4f": 2, "the rest": 8}}, "structure": {"cell": {"a": 5.618, "b": 5.716, "c": 9.741, "beta": 124.95}, "sites": [["La", "4e", 0.2611, 0.0455, 0.7507], ["Sc", "2a", 0, 0, 0], ["Rh", "2d", 0.5, 0, 0.5], ["O", "4e", 0.1636, 0.0239, 0.2518], ["O", "4e", 0.255, 0.7062, 0.0472], ["O", "4e", 0.3422, 0.2083, 0.0461]], "relaxed_in": "r²SCAN", "starting_structure": "a guess, made by putting other elements into another crystal's structure, and relaxing or resizing it with learned potentials"}, "ground_state": {"method": "r²SCAN", "program": "our DFT code", "energy_above_hull_meV_per_atom": 0, "magnetic_order": "none"}, "run_times": {"this_property": ["Our DFT code, r²SCAN single point with density of states (20 atoms, 100 k-points, 700-point k-mesh for the density of states): 44 s on 16 vCPUs (AMD EPYC)."]}}